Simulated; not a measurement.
{"formula": "Fr8Br3Cl5", "space_group": "R-3m", "property": "relaxed structure and formation energy", "method": {"name": "r²SCAN+rVV10", "program": "dft", "known_error": "On compounds with a large volume per atom in our tests, it missed measured formation enthalpies by 0.06 eV per atom and volumes by 1.7% on average."}, "notes": ["The values with spin–orbit coupling rest on a further run, with no atom moved. All the others leave it out.", "The hull is built from a list of measured and predicted phases of these elements, in the same method. Most of those were relaxed by a learned potential and then loosely by DFT, which in a few left the potential's cell as it was.", "A label such as Fr1 counts that element's sites, in the structure's order.", "The formation energy is relative to bcc Fr (a calculated form, as the solid has never been made), solid Br₂ and Cl₂ molecules.", "Our list of phases has no other structure of this formula, so none was compared.", "Nearly all the compounds of Fr from which the hull is built are copies of like elements' compounds, so a missing competing phase is likelier than usual.", "Francium has no stable isotope, so this crystal is radioactive.", "The gap of a halide in r²SCAN+rVV10 is typically 25 to 35% too narrow, by our tests.", "With spin–orbit coupling a gap in r²SCAN+rVV10 is usually too narrow, so it needn't be nearer the real one than the gap without."], "structure": {"cell": {"a": 10.152, "c": 24.895}, "sites": [["Fr", "6c", 0, 0, 0.2544], ["Fr", "18h", 0.1638, 0.8362, 0.5862], ["Br", "9d", 0.5, 0, 0.5], ["Cl", "3a", 0, 0, 0], ["Cl", "3b", 0, 0, 0.5], ["Cl", "9e", 0.5, 0, 0]], "relaxed_in": "r²SCAN+rVV10", "before_relaxation": {"source": "a guess, made by putting other elements into another crystal's structure, with its cell estimated from like compounds, by learned potentials and a fit to DFT's volumes", "space_group": "R-3m", "cell": {"a": 10.255, "c": 25.218}, "sites": [["Fr", "6c", 0, 0, 0.254], ["Fr", "18h", 0.1635, 0.8365, 0.5862], ["Br", "9d", 0.5, 0, 0.5], ["Cl", "3a", 0, 0, 0], ["Cl", "3b", 0, 0, 0.5], ["Cl", "9e", 0.5, 0, 0]]}}, "values": {"formation_energy_eV_per_atom": -2.111, "energy_above_hull_meV_per_atom": 53, "band_gap_eV": 4.51, "gap_is_direct": true, "least_direct_gap_eV": 4.51, "density_g_per_cm3": 4.94, "volume_Å3_per_atom": 46.29, "magnetic_order": "none", "formation_energy_with_spin_orbit_eV_per_atom": -2.111, "band_gap_with_spin_orbit_eV": 4.3, "least_direct_gap_with_spin_orbit_eV": 4.3, "dimensions_of_bonding": 3, "is_polar": false, "nearest_neighbours_Å": {"Fr–Cl": 3.53, "Fr–Br": 3.65}, "neighbours": {"Fr1": "3 Cl at 3.53 Å and 3 Br at 3.65 Å [FrCl₃Br₃ octahedron]", "Fr2": "4 Cl (2 at 3.53 and 2 at 3.59 Å) and 2 Br at 3.65 Å [FrCl₄Br₂ octahedron]", "Br": "6 Fr at 3.65 Å", "Cl1": "6 Fr at 3.59 Å", "Cl2": "6 Fr at 3.59 Å", "Cl3": "6 Fr at 3.53 Å"}, "lowest_mixture_of_other_formulas": [{"formula": "FrCl", "space_group": "Pm-3m", "share_of_atoms": 0.625, "formation_energy_eV_per_atom": -2.266, "structure_is_by_analogy": true}, {"formula": "FrBr", "space_group": "Pm-3m", "share_of_atoms": 0.375, "formation_energy_eV_per_atom": -1.992, "structure_is_by_analogy": true}], "energy_above_that_mixture_meV_per_atom": 53}, "notes_on_the_results": {"notes": ["DFT reaches this structure both by itself and after a learned potential has taken the relaxation's first steps. No distortion of lower symmetry was looked for, except any that an order of spins or orbitals brings, so the crystal may be unstable against one.", "The relaxed crystal is itself among the listed phases, one built by analogy with a form of Cs₈Br₃Cl₅.", "No moments survive from a start with parallel spins.", "The band gap is direct, at Γ."]}, "run_times": {"relaxation_and_ground_state": ["The learned potential PET-MAD, first guess at the structure, which DFT may not use (16 atoms): 11 s on 4 vCPUs (AMD EPYC).", "r²SCAN+rVV10 single point, 3 runs (16 atoms): from 48 s (2×2×2 k-mesh) to 2.7 min (16 k-points, spin-polarised) on 4 vCPUs (Intel Xeon), summing to 6.0 min.", "r²SCAN+rVV10 relaxation, 3 runs (16 atoms): from 31 s (16 k-points, 2 steps) to 90 s (16 k-points, 8 steps) on 16 vCPUs (Intel Xeon), summing to 2.7 min.", "r²SCAN+rVV10 relaxation (16 atoms, 2×2×2 k-mesh, 3 steps): 1.9 min on 4 vCPUs (Intel Xeon).", "r²SCAN+rVV10 single point with band energies (16 atoms, 16 k-points, bands at 13 k-points): 11 s on 16 vCPUs (AMD EPYC).", "r²SCAN+rVV10 single point with band energies (16 atoms, 16 k-points, bands at 3 k-points): 57 s on 4 vCPUs (Intel Xeon).", "r²SCAN+rVV10+SOC single point with band energies, 2 runs (16 atoms, 2×2×2 k-mesh): 2.5 min (bands at 7 k-points) and 13 min (with a search for the band edges over many further k-points) on 16 vCPUs (Intel Xeon).", "Together these used 5.4 vCPU-hours."]}}